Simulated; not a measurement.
{"series": "On SnF₄(001), one Sn atom takes one NH₃ after another", "what_changes": "their number", "about": "These values are gathered from the members' own records, and the series may have further members that aren't given here. A pair of members is compared in the methods that have both. The methods disagree on it if two put it in opposite orders, each by more than any stated margin, and it's otherwise too close to tell if one is within that margin. Signs are counted likewise. A percentage is null where the mean size is within the margin. Agreement between methods doesn't show that they're right.", "quantities": [{"quantity": "the energy to take up the last ligand, in eV", "methods_and_checks": ["A model of a step in thermal atomic layer etching. Materials and reagents are varied systematically, so this pair needn't be a known or workable etch. Each value is the energy of its equation's right side less the left, so a large positive one is a very unfavourable step. What isn't in square brackets is a gas. Each gas is the one written molecule, though some would condense or form dimers, as those of Al and Ga do strongly. Plane-wave PAW DFT, with no zero-point terms. Learned potentials proposed the structures, r²SCAN+rVV10 converged them, and any other method is a single point on those. RPBE has no dispersion term, so can put a state that dispersion binds, as it does a large adsorbed molecule, far too high. This sort of step hasn't been checked against measurements on surfaces. With two or more ligands on the atom, one search alone can miss a far lower form. "], "members": [{"member": "1", "note": "[surface] + NH₃ → [Sn with 1 NH₃].", "r²SCAN+rVV10": -1.49, "HSE06-D3(BJ)": -1.28, "rev-vdW-DF2": -1.62, "RPBE": -1.31, "ωB97M-V": -1.43}, {"member": "2", "note": "[Sn with 1 NH₃] + NH₃ → [Sn with 2 NH₃]. With 2 NH₃, 1 NH₃ lies under the surface, and no way there was calculated. So that state's energy isn't that of binding on top.", "r²SCAN+rVV10": -1.03, "HSE06-D3(BJ)": -1.11, "rev-vdW-DF2": -1.07, "RPBE": -0.69, "ωB97M-V": -0.98}], "agreement": {"margin": 0.03, "all methods but RPBE": {"on_each_member's_sign": {"agree": 2, "disagree": 0}, "on_each_pair's_order": {"agree": 1, "disagree": 0}}, "all methods": {"on_each_member's_sign": {"agree": 2, "disagree": 0}, "on_each_pair's_order": {"agree": 1, "disagree": 0}}, "HSE06-D3(BJ) against r²SCAN+rVV10": {"on_each_member's_sign": {"agree": 2, "disagree": 0}, "on_each_pair's_order": {"agree": 1, "disagree": 0}, "mean_difference": 0.065, "mean_absolute_difference_as_percent_of_the_mean_size": 11.5, "mean_absolute_difference_in_changes_between_members_as_percent_of_their_mean_size": 63.0}, "rev-vdW-DF2 against r²SCAN+rVV10": {"on_each_member's_sign": {"agree": 2, "disagree": 0}, "on_each_pair's_order": {"agree": 1, "disagree": 0}, "mean_difference": -0.085, "mean_absolute_difference_as_percent_of_the_mean_size": 6.7, "mean_absolute_difference_in_changes_between_members_as_percent_of_their_mean_size": 19.6}, "ωB97M-V against r²SCAN+rVV10": {"on_each_member's_sign": {"agree": 2, "disagree": 0}, "on_each_pair's_order": {"agree": 1, "disagree": 0}, "mean_difference": 0.055, "mean_absolute_difference_as_percent_of_the_mean_size": 4.4, "mean_absolute_difference_in_changes_between_members_as_percent_of_their_mean_size": 2.2}, "RPBE against r²SCAN+rVV10": {"on_each_member's_sign": {"agree": 2, "disagree": 0}, "on_each_pair's_order": {"agree": 1, "disagree": 0}, "mean_difference": 0.26, "mean_absolute_difference_as_percent_of_the_mean_size": 20.6, "mean_absolute_difference_in_changes_between_members_as_percent_of_their_mean_size": 34.8}}}, {"quantity": "the energy for the atom to leave with its ligands, in eV", "methods_and_checks": ["A model of a step in thermal atomic layer etching. Materials and reagents are varied systematically, so this pair needn't be a known or workable etch. Each value is the energy of its equation's right side less the left, so a large positive one is a very unfavourable step. What isn't in square brackets is a gas. Each gas is the one written molecule, though some would condense or form dimers, as those of Al and Ga do strongly. Plane-wave PAW DFT, with no zero-point terms. Learned potentials proposed the structures, r²SCAN+rVV10 converged them, and any other method is a single point on those. RPBE has no dispersion term, so can put a state that dispersion binds, as it does a large adsorbed molecule, far too high. This sort of step hasn't been checked against measurements on surfaces. With two or more ligands on the atom, one search alone can miss a far lower form. "], "members": [{"member": "1", "note": "[Sn with 1 NH₃] → [vacancy] + SnF₄(NH₃).", "r²SCAN+rVV10": 4.67, "HSE06-D3(BJ)": 4.05, "rev-vdW-DF2": 3.68, "RPBE": 1.86, "ωB97M-V": 4.44}, {"member": "2", "note": "[Sn with 2 NH₃] → [vacancy] + SnF₄(NH₃)₂. With 2 NH₃, 1 NH₃ lies under the surface, and no way there was calculated. So that state's energy isn't that of binding on top.", "r²SCAN+rVV10": 4.5, "HSE06-D3(BJ)": 4.09, "rev-vdW-DF2": 3.73, "RPBE": 1.82, "ωB97M-V": 4.3}], "agreement": {"margin": 0.03, "all methods but RPBE": {"on_each_member's_sign": {"agree": 2, "disagree": 0}, "on_each_pair's_order": {"agree": 0, "disagree": 1}}, "all methods": {"on_each_member's_sign": {"agree": 2, "disagree": 0}, "on_each_pair's_order": {"agree": 0, "disagree": 1}}, "HSE06-D3(BJ) against r²SCAN+rVV10": {"on_each_member's_sign": {"agree": 2, "disagree": 0}, "on_each_pair's_order": {"agree": 0, "disagree": 1}, "mean_difference": -0.515, "mean_absolute_difference_as_percent_of_the_mean_size": 11.2, "mean_absolute_difference_in_changes_between_members_as_percent_of_their_mean_size": 123.5}, "rev-vdW-DF2 against r²SCAN+rVV10": {"on_each_member's_sign": {"agree": 2, "disagree": 0}, "on_each_pair's_order": {"agree": 0, "disagree": 1}, "mean_difference": -0.88, "mean_absolute_difference_as_percent_of_the_mean_size": 19.2, "mean_absolute_difference_in_changes_between_members_as_percent_of_their_mean_size": 129.4}, "ωB97M-V against r²SCAN+rVV10": {"on_each_member's_sign": {"agree": 2, "disagree": 0}, "on_each_pair's_order": {"agree": 1, "disagree": 0}, "mean_difference": -0.215, "mean_absolute_difference_as_percent_of_the_mean_size": 4.7, "mean_absolute_difference_in_changes_between_members_as_percent_of_their_mean_size": 17.6}, "RPBE against r²SCAN+rVV10": {"on_each_member's_sign": {"agree": 2, "disagree": 0}, "on_each_pair's_order": {"agree": 1, "disagree": 0}, "mean_difference": -2.74, "mean_absolute_difference_as_percent_of_the_mean_size": 59.9, "mean_absolute_difference_in_changes_between_members_as_percent_of_their_mean_size": 76.5}}}, {"quantity": "the energy of the whole removal from this site, in eV", "methods_and_checks": ["A model of a step in thermal atomic layer etching. Materials and reagents are varied systematically, so this pair needn't be a known or workable etch. Each value is the energy of its equation's right side less the left, so a large positive one is a very unfavourable step. What isn't in square brackets is a gas. Each gas is the one written molecule, though some would condense or form dimers, as those of Al and Ga do strongly. Plane-wave PAW DFT, with no zero-point terms. Learned potentials proposed the structures, r²SCAN+rVV10 converged them, and any other method is a single point on those. RPBE has no dispersion term, so can put a state that dispersion binds, as it does a large adsorbed molecule, far too high. This sort of step hasn't been checked against measurements on surfaces. With two or more ligands on the atom, one search alone can miss a far lower form. "], "members": [{"member": "1", "note": "[surface] + NH₃ → [vacancy] + SnF₄(NH₃).", "r²SCAN+rVV10": 3.19, "HSE06-D3(BJ)": 2.77, "rev-vdW-DF2": 2.07, "RPBE": 0.54, "ωB97M-V": 3.01}, {"member": "2", "note": "[surface] + 2 NH₃ → [vacancy] + SnF₄(NH₃)₂.", "r²SCAN+rVV10": 1.99, "HSE06-D3(BJ)": 1.69, "rev-vdW-DF2": 1.04, "RPBE": -0.18, "ωB97M-V": 1.89}], "agreement": {"margin": 0.03, "all methods but RPBE": {"on_each_member's_sign": {"agree": 2, "disagree": 0}, "on_each_pair's_order": {"agree": 1, "disagree": 0}}, "all methods": {"on_each_member's_sign": {"agree": 1, "disagree": 1}, "on_each_pair's_order": {"agree": 1, "disagree": 0}}, "HSE06-D3(BJ) against r²SCAN+rVV10": {"on_each_member's_sign": {"agree": 2, "disagree": 0}, "on_each_pair's_order": {"agree": 1, "disagree": 0}, "mean_difference": -0.36, "mean_absolute_difference_as_percent_of_the_mean_size": 13.9, "mean_absolute_difference_in_changes_between_members_as_percent_of_their_mean_size": 10.0}, "rev-vdW-DF2 against r²SCAN+rVV10": {"on_each_member's_sign": {"agree": 2, "disagree": 0}, "on_each_pair's_order": {"agree": 1, "disagree": 0}, "mean_difference": -1.04, "mean_absolute_difference_as_percent_of_the_mean_size": 40.0, "mean_absolute_difference_in_changes_between_members_as_percent_of_their_mean_size": 14.2}, "ωB97M-V against r²SCAN+rVV10": {"on_each_member's_sign": {"agree": 2, "disagree": 0}, "on_each_pair's_order": {"agree": 1, "disagree": 0}, "mean_difference": -0.14, "mean_absolute_difference_as_percent_of_the_mean_size": 5.4, "mean_absolute_difference_in_changes_between_members_as_percent_of_their_mean_size": 6.7}, "RPBE against r²SCAN+rVV10": {"on_each_member's_sign": {"agree": 1, "disagree": 1}, "on_each_pair's_order": {"agree": 1, "disagree": 0}, "mean_difference": -2.41, "mean_absolute_difference_as_percent_of_the_mean_size": 93.1, "mean_absolute_difference_in_changes_between_members_as_percent_of_their_mean_size": 40.0}}}, {"quantity": "the energy of the whole removal from the bulk crystal, in eV", "methods_and_checks": ["A model of a step in thermal atomic layer etching. Materials and reagents are varied systematically, so this pair needn't be a known or workable etch. Each value is the energy of its equation's right side less the left, so a large positive one is a very unfavourable step. What isn't in square brackets is a gas. Each gas is the one written molecule, though some would condense or form dimers, as those of Al and Ga do strongly. Plane-wave PAW DFT, with no zero-point terms. Learned potentials proposed the structures, r²SCAN+rVV10 converged them, and any other method is a single point on those. RPBE has no dispersion term, so can put a state that dispersion binds, as it does a large adsorbed molecule, far too high. This sort of step hasn't been checked against measurements on surfaces. With two or more ligands on the atom, one search alone can miss a far lower form. "], "members": [{"member": "1", "note": "[Sn's share of the crystal] + NH₃ → SnF₄(NH₃).", "r²SCAN+rVV10": 0.76, "HSE06-D3(BJ)": 0.47, "rev-vdW-DF2": 0.26, "RPBE": -0.63, "ωB97M-V": 0.67}, {"member": "2", "note": "[Sn's share of the crystal] + 2 NH₃ → SnF₄(NH₃)₂.", "r²SCAN+rVV10": -0.44, "HSE06-D3(BJ)": -0.61, "rev-vdW-DF2": -0.77, "RPBE": -1.36, "ωB97M-V": -0.45}], "agreement": {"margin": 0.03, "all methods but RPBE": {"on_each_member's_sign": {"agree": 2, "disagree": 0}, "on_each_pair's_order": {"agree": 1, "disagree": 0}}, "all methods": {"on_each_member's_sign": {"agree": 1, "disagree": 1}, "on_each_pair's_order": {"agree": 1, "disagree": 0}}, "HSE06-D3(BJ) against r²SCAN+rVV10": {"on_each_member's_sign": {"agree": 2, "disagree": 0}, "on_each_pair's_order": {"agree": 1, "disagree": 0}, "mean_difference": -0.23, "mean_absolute_difference_as_percent_of_the_mean_size": 38.3, "mean_absolute_difference_in_changes_between_members_as_percent_of_their_mean_size": 10.0}, "rev-vdW-DF2 against r²SCAN+rVV10": {"on_each_member's_sign": {"agree": 2, "disagree": 0}, "on_each_pair's_order": {"agree": 1, "disagree": 0}, "mean_difference": -0.415, "mean_absolute_difference_as_percent_of_the_mean_size": 69.2, "mean_absolute_difference_in_changes_between_members_as_percent_of_their_mean_size": 14.2}, "ωB97M-V against r²SCAN+rVV10": {"on_each_member's_sign": {"agree": 2, "disagree": 0}, "on_each_pair's_order": {"agree": 1, "disagree": 0}, "mean_difference": -0.05, "mean_absolute_difference_as_percent_of_the_mean_size": 8.3, "mean_absolute_difference_in_changes_between_members_as_percent_of_their_mean_size": 6.7}, "RPBE against r²SCAN+rVV10": {"on_each_member's_sign": {"agree": 1, "disagree": 1}, "on_each_pair's_order": {"agree": 1, "disagree": 0}, "mean_difference": -1.16, "mean_absolute_difference_as_percent_of_the_mean_size": 192.5, "mean_absolute_difference_in_changes_between_members_as_percent_of_their_mean_size": 39.2}}}]}